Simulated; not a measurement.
{"property": "nucleation of a metal on a surface: a small cluster, flat against heaped", "metal": "Cu", "atoms": 6, "substrate": "bare ZrN(100)", "series": ["Cu clusters on bare ZrN(100), by the number of atoms", "Clusters of 6 atoms on bare ZrN(100), by the metal", "Clusters of 6 Cu atoms, by the substrate"], "slab": "The slab was cut from the bulk crystal, with 4 atomic layers. The lowest 2 are held at the bulk's places. Its cell has 104 atoms. ", "method": "Plane-wave PAW DFT, with a dipole correction, a 3×3 k-mesh and 0.15 eV of Gaussian smearing, from which the energies are extrapolated to none. r²SCAN+rVV10 (cutoff 510 eV) chose the structures. RPBE (510 eV) and PBEsol (510 eV) relaxed those again wherever they give a value, with no wider search. All are on r²SCAN+rVV10's lattice. In the DFT code each final energy had a search for lower electronic states with collinear spins, which doesn't try every magnetic order. There is no spin–orbit, zero-point or thermal term, and no vibrations were calculated. The free atom is in each method's lowest state, which needn't be the real atom's.", "search": "The learned potentials PET-MAD-S v1.6.0 and PET-OMat-S v1.0.0 (with D3) and a third one relaxed 490 random, grown and altered starts, and any that split or came within 4.3 Å of its periodic image was dropped. r²SCAN+rVV10 at 450 eV on a 2×2 k-mesh shifted off Γ began to relax 17 of their low structures, and went on with 5, of which 3 had the full settings. A potential also chose some of the relaxations' steps, but every structure here ends on DFT's own forces (at most 0.06 eV/Å, or 0.08 in the other relaxed methods).", "definitions": "A cluster is heaped if an atom sits on top of others, or stands over 1.2 Å above one and clearly further from the slab, so an upright one counts. Any other is called flat, and can be tilted, puckered or even three-dimensional. Either may be a saddle. One under which a bond of the slab has parted counts apart, as reacted. Reactions, alloying and defects weren't searched for. But for their difference, the energies are of the lower of flat and heaped, and a positive binding is a gain.", "known_errors": "This method missed our own marks against measurements. In r²SCAN+rVV10, dimers' binding on metals had a median error of 47% (0.09 eV; always guessing the measured median gives 34%), too strong in 6 of 14, with the right sign in 10 of 11 changes over 0.1 eV. Lone atoms' binding, nearly all on metals, had a median error of 26% (0.53 eV; always guessing the measured median gives 15%), too strong in 21 of 26, with the right sign in 48 of 62 changes over 0.1 eV. Whether the flat cluster of six is the lower gave the observed wetting in 50 of 59 pairs, and wrongly said 'wets' in 9 and 'does not wet' in 0, while guessing that metals alone are wetted gets 50. No nitride, silica or passivated face was among these. A search of twice the effort from another seed, on 25 random pairs of this sort, ended over 0.1 eV lower for 8 of 129 structures and as much higher for 1 (by at most 1.2 eV, or 11% of that one's binding against free atoms). It found 6 forms that the first hadn't, and missed 3. With a denser mesh (and a metal one layer thicker) or a wider sheet, the binding per atom of 12 clusters of four against free atoms moved by at most 0.09 eV (2%). Heaped less flat moved by at most 0.11 eV (10% of its mean size), but for one case whose new search missed the lowest heap, by 2.0 eV.", "note": "Its flat form's atoms differ in height by 1.0 Å, so that form isn't a level layer.", "energies_eV": {"heaped less flat, for the whole cluster (positive if flat is lower)": {"r²SCAN+rVV10": -0.42, "RPBE": -0.33, "PBEsol": -0.4}, "binding per atom, against lone adatoms": {"r²SCAN+rVV10": 0.85, "RPBE": 0.55, "PBEsol": 0.91}, "binding of the last atom, against a lone adatom": {"r²SCAN+rVV10": 1.19, "RPBE": 0.91, "PBEsol": 1.25}, "energy per atom over the bulk metal": {"r²SCAN+rVV10": 0.81, "RPBE": 0.69, "PBEsol": 0.81}, "binding per atom, against free atoms": {"r²SCAN+rVV10": 3.33, "RPBE": 2.35, "PBEsol": 3.26}, "binding against two clusters, of 4 and 2 atoms": {"r²SCAN+rVV10": 1.71, "RPBE": 1.41, "PBEsol": 1.83}, "binding against two clusters, of 3 and 3 atoms": {"r²SCAN+rVV10": 2.19, "RPBE": 1.65, "PBEsol": 2.21}}, "agreement_on_the_sign": {"heaped less flat, for the whole cluster (positive if flat is lower)": "all 3 methods agree", "binding per atom, against lone adatoms": "all 3 methods agree"}, "structures_in_r²SCAN+rVV10": {"surface_cell_ang": [[11.67, 0.0], [0.0, 11.67]], "flat": {"shape": "three-dimensional", "raised_atoms": 0, "distances_between_neighbours_ang": [2.34, 2.34, 2.38, 2.38, 2.42, 2.42, 2.47, 2.48, 2.53], "each_atom's_nearest_in_the_slab_ang": ["Zr 2.83", "N 1.97", "N 2.01", "N 1.97", "Zr 2.83", "N 2.01"], "heights_over_the_clean_slab's_highest_atom_but_H_ang": [2.8, 1.79, 1.85, 1.79, 2.8, 1.85], "largest_move_of_a_slab_atom_but_H_ang": 0.17, "bader_charge_e": -1.15, "atoms'_Hirshfeld_moments_muB": [0.0, 0.0, 0.0, 0.0, 0.0, 0.0], "moment_of_the_cell_muB": 0.0, "work_function_eV": 3.77, "binding_within_the_cluster_lifted_off_and_frozen_eV": 10.93, "binding_of_that_frozen_cluster_to_the_slab_eV": 8.61, "distance_to_its_periodic_image_ang": 5.5, "atoms_from_its_middle_ang": ["Cu -0.78 -0.99 0.65", "Cu -1.33 1.09 -0.36", "Cu 0.10 3.11 -0.30", "Cu 1.33 -1.09 -0.36", "Cu 0.78 0.99 0.65", "Cu -0.10 -3.11 -0.30"], "nearest_slab_atoms_ang": ["N -1.35 0.90 -2.32", "N 1.35 -0.90 -2.32", "N -0.49 -3.64 -2.20", "N 0.49 3.64 -2.20", "Zr -0.98 -1.32 -2.15", "Zr 0.98 1.32 -2.15", "Zr -1.87 3.17 -2.20", "Zr 1.87 -3.17 -2.20", "Zr -3.63 0.45 -2.21", "Zr 3.64 -0.45 -2.21", "Zr 0.00 -5.83 -2.20"]}, "heaped": {"shape": "three-dimensional", "raised_atoms": 1, "distances_between_neighbours_ang": [2.35, 2.35, 2.35, 2.35, 2.37, 2.37, 2.46, 2.61, 2.61, 2.61], "each_atom's_nearest_in_the_slab_ang": ["N 1.97", "N 1.97", "Zr 3.17", "N 1.98", "Zr 2.86", "N 1.98"], "heights_over_the_clean_slab's_highest_atom_but_H_ang": [1.78, 1.78, 3.05, 1.79, 2.8, 1.79], "largest_move_of_a_slab_atom_but_H_ang": 0.16, "bader_charge_e": -1.07, "atoms'_Hirshfeld_moments_muB": [0.0, 0.0, 0.0, 0.0, 0.0, 0.0], "moment_of_the_cell_muB": 0.0, "work_function_eV": 3.76, "binding_within_the_cluster_lifted_off_and_frozen_eV": 11.92, "binding_of_that_frozen_cluster_to_the_slab_eV": 8.04, "distance_to_its_periodic_image_ang": 7.8, "atoms_from_its_middle_ang": ["Cu -1.60 -0.93 -0.38", "Cu 0.24 1.83 -0.38", "Cu 0.23 -0.15 0.88", "Cu 0.75 -2.06 -0.37", "Cu -1.81 1.20 0.63", "Cu 2.19 0.11 -0.37"], "nearest_slab_atoms_ang": ["N -0.07 1.98 -2.32", "N -1.85 -0.70 -2.32", "N 2.71 0.20 -2.28", "N 0.86 -2.58 -2.28", "Zr 0.38 -0.25 -2.29", "Zr -1.41 -3.02 -2.20", "Zr 2.25 2.46 -2.20", "Zr -2.32 1.55 -2.16", "Zr 3.13 -2.08 -2.19", "Zr -4.10 -1.18 -2.24", "Zr -0.50 4.23 -2.24", "Zr 1.32 -4.79 -2.28", "Zr 4.93 0.64 -2.28"]}}, "lone_adatom": {"binding_against_the_free_atom_eV": {"r²SCAN+rVV10": 2.48, "RPBE": 1.8, "PBEsol": 2.35}, "in_r²SCAN+rVV10": {"each_atom's_nearest_in_the_slab_ang": ["N 2.03"], "heights_over_the_clean_slab's_highest_atom_but_H_ang": [1.84], "largest_move_of_a_slab_atom_but_H_ang": 0.18, "bader_charge_e": -0.57, "atoms'_Hirshfeld_moments_muB": [0.0], "moment_of_the_cell_muB": 0.0, "work_function_eV": 3.14}}, "free_atom's_unpaired_electrons": {"r²SCAN+rVV10": 1.0, "RPBE": 1.0, "PBEsol": 1.0}, "bulk_metal_cohesive_energy_eV": {"r²SCAN+rVV10": 4.14, "RPBE": 3.04, "PBEsol": 4.08}, "clean_slab_in_r²SCAN+rVV10": {"work_function_eV": 2.29}, "other_runs": "Those of the lone adatom, the clean slab and the other references are in this pair's record of two atoms, and each smaller cluster's in its own.", "run_times": ["relaxations with a learned potential, and not DFT, 5 runs (110 atoms): 1 to 19 s each on one shared H100.", "search for a cluster's structures on the learned potential PET-MAD-S v1.6.0 (110 atoms): 419 s on 8 vCPUs (AMD EPYC).", "search for a cluster's structures on the learned potential PET-OMat-S v1.0.0 (110 atoms): 474 s on 8 vCPUs (AMD EPYC).", "r²SCAN+rVV10 points of a first look at a cluster, in the DFT code, 7 runs (110 atoms): 98 to 211 s each on 8 vCPUs (AMD EPYC, Intel Xeon).", "r²SCAN+rVV10 points of a first look at a cluster (first steps chosen on PET-MAD-S v1.6.0, corrected to them), in the DFT code, 6 runs (110 atoms): 105 to 208 s each on 8 vCPUs (AMD EPYC, Intel Xeon).", "r²SCAN+rVV10 points of a first look at a cluster (first steps chosen on PET-OMat-S v1.0.0, corrected to them), in the DFT code, 4 runs (110 atoms): 109 to 264 s each on 8 vCPUs (AMD EPYC, Intel Xeon).", "r²SCAN+rVV10 points that relax a cluster, in the DFT code (110 atoms): 151 s on 8 vCPUs (Intel Xeon).", "r²SCAN+rVV10 points that relax a cluster (first steps chosen on PET-OMat-S v1.0.0, corrected to them), in the DFT code, 2 runs (110 atoms): 247 to 583 s each on 8 vCPUs (Intel Xeon).", "r²SCAN+rVV10 points that relax a cluster, with the search for lower states, in the DFT code (110 atoms): 840 s on 32 vCPUs (Intel Xeon).", "r²SCAN+rVV10 points that relax a cluster, with the search for lower states (first steps chosen on PET-MAD-S v1.6.0, corrected to them), in the DFT code (110 atoms): 1,240 s on 32 vCPUs (Intel Xeon).", "r²SCAN+rVV10 points that relax a cluster, with the search for lower states (first steps chosen on PET-OMat-S v1.0.0, corrected to them), in the DFT code (110 atoms): 706 s on 32 vCPUs (AMD EPYC).", "RPBE points that relax a cluster, with the search for lower states, in the DFT code (110 atoms): 295 s on 32 vCPUs (AMD EPYC).", "PBEsol points that relax a cluster, with the search for lower states, in the DFT code (110 atoms): 248 s on 32 vCPUs (AMD EPYC).", "r²SCAN+rVV10 single points of a cluster lifted off its slab, with the search for lower states, in the DFT code, 2 runs (6 atoms): 76 to 184 s each on 8 vCPUs (AMD EPYC, Intel Xeon).", "RPBE points that relax a cluster, with the search for lower states (first steps chosen on PET-OMat-S v1.0.0, corrected to them), in the DFT code (110 atoms): 343 s on 32 vCPUs (Intel Xeon).", "PBEsol points that relax a cluster, with the search for lower states (first steps chosen on PET-OMat-S v1.0.0, corrected to them), in the DFT code (110 atoms): 296 s on 32 vCPUs (AMD EPYC)."]}